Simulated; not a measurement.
{"material": "R-3m Th₃N₄(0001) on R-3m Al₄C₃(0001)", "family": "junctions of semiconductors and insulators", "design": {"substrate": "Al4C3", "film": "Th3N4", "fit": 1}, "method": "One abrupt interface between two stoichiometric slabs in vacuum, at 0 K, with the film strained to the substrate. Indices are on the axes of each space group's standard setting. Each crystal was relaxed beforehand in r²SCAN+rVV10 in VASP. The learned potential PET-MAD ranked its faces and endings, and with D3 chose the arrangement, and but for magnetic metals and some other magnets set the film's thinning and inner displacements and each slab's far face, which DFT holds as they are. r²SCAN+rVV10 in our DFT code (PAW, 480 eV, dipole correction) relaxed up to 6 Å on each side of the interface, and the same atoms of each slab alone, for up to three pairs of endings. The values are those of the pair with the highest work of separation less the cost of its two cuts, which is the potential's less what the bare slabs gain in DFT. Band edges are those of the unstrained bulk crystals in HSE06, plus any spin–orbit shift from r²SCAN in VASP, lined up by the atoms' potentials in each slab's middle, and followed to the interface along any field there.", "check_against_measurements": {"summary": "The valence offsets were compared with published measurements on 103 pairs, whatever face was measured, and the conduction offsets on 40, many of them derived from measured gaps. They were 0.91 and 0.93 eV off (root mean square). Half of the valence offsets were within 0.38 eV, but 19 missed by over 1 eV, and the worst by 3.9 eV. Sorted afterwards, those with a face that is said to be made neutral by a partly filled plane, or with a warning of a field, did no better than predicting no change, and those with a gap of over 6 eV were about 1.2 eV off. The work and the dipole are unchecked. About a fifth of the library was added after this comparison: most of its magnets, ordered alloys and semimetals, every crystal of over 24 atoms, and those with Pr, Nd or a noble gas.", "properties": {"valence offset": {"bar": "missed, with a mean error in a change of 0.92 eV, against a bar of 0.35 and 1.76 for predicting no change", "least_change_taken_as_resolved": "0.95 eV"}, "conduction offset": {"bar": "missed, with a mean error in a change of 0.70 eV, against a bar of 0.35 and 1.42 for predicting no change", "least_change_taken_as_resolved": "0.95 eV"}}}, "known_limit": "Our DFT code often warns that a k-mesh, which is shifted off Γ, lacks the crystal's symmetry. For 107 bulk crystals with that warning, the HSE06 gaps were within 0.1 eV of VASP's. Its effect on the slabs is untested.", "warnings": ["Nothing tests how far the two crystals would react in time, or whether this interface could be grown. Other faces, endings or oxygen contents can give very different values."], "substrate": {"formula": "Al4C3", "space_group": "R-3m", "lattice_lengths_A": [3.33, 3.33, 24.898], "face": "(0001)", "cells_in_the_ending": 1, "outer_planes_before_relaxing": "Al, C at 0.3 Å, Al at 2.2 Å", "on_the_relaxed_bare_face": "each element's outermost atom lies at a depth of 0.0 Å for Al and 0.2 Å for C", "hse06_gap_eV": 2.14, "r2scan_rvv10_gap_without_spin_orbit_coupling_eV": 1.67, "spin_orbit_coupling_included": false, "bare_ionisation_energy_eV": 4.65, "bare_electron_affinity_eV": 2.51}, "film": {"formula": "Th3N4", "space_group": "R-3m", "lattice_lengths_A": [3.872, 3.872, 27.299], "face": "(0001)", "cells_in_the_ending": 1, "outer_planes_before_relaxing": "N, Th at 0.6 Å, N at 2.4 Å", "on_the_relaxed_bare_face": "each element's outermost atom lies at a depth of 0.0 Å for N and 0.6 Å for Th", "note": "The lattice lengths are the unstrained crystal's, and the bare levels the strained film's.", "hse06_gap_eV": 2.23, "r2scan_rvv10_gap_without_spin_orbit_coupling_eV": 1.74, "spin_orbit_coupling_included": true, "bare_ionisation_energy_eV": 4.88, "bare_electron_affinity_eV": 2.64}, "fit": "3 cells of Th₃N₄(0001) on 4 of Al₄C₃(0001), with [1-100] along [1-210], in 38.4 Å² and 126 atoms; the film is strained by −0.7% and −0.7% in the plane and +0.7% along its normal", "values": {"valence_offset_eV": -0.26, "conduction_offset_eV": -0.17, "work_of_separation_J_per_m2": 0.86, "shortest_distance_across_A": 2.03, "interface_dipole_eV": -0.04, "alignment": "staggered (type II), with the lower conduction edge in Th₃N₄ and the higher valence edge in Al₄C₃"}, "standard_errors": {}, "definitions": {"valence_offset_eV": "The film's valence edge less the substrate's.", "conduction_offset_eV": "The film's conduction edge less the substrate's.", "work_of_separation_J_per_m2": "The energy to part the interface into two relaxed slabs, with the film still strained.", "shortest_distance_across_A": "The shortest distance between an atom of the substrate and one of the film.", "interface_dipole_eV": "How far joining raises the film's levels against the substrate's, from where a common vacuum level puts them."}, "search": ["the learned potential PET-MAD, with D3's dispersion, relaxed 32 placings, and has a work of separation of 0.83 J/m² for this one", "Al₄C₃ ends, before relaxing and in one cell of its face, in Al, C at 0.3 Å, Al at 2.2 Å", "Th₃N₄ ends, before relaxing and in one cell of its face, in N, Th at 0.6 Å, N at 2.4 Å"], "other_endings": [], "bonding": "shortest distance across 2.03 Å (N–Al, the film's atom first); contacts within 1.17 times their covalent radii and 0.7 Å of both atoms' shortest: N–Al 5.2 per nm² at 2.03 Å, Th–C 5.2 per nm² at 3.10–3.27 Å, Th–Al 7.8 per nm² at 3.14–3.74 Å", "structure": {"cell_A": [[6.661, 0.0, 0.0], [-3.33, 5.768, 0.0], [0.0, 0.0, 56.0]], "symbols": "Al C Al C Al C Al Al C Al C Al C Al Al C Al C Al C Al Al C Al C Al C Al Al C Al C Al C Al Al C Al C Al C Al Al C Al C Al C Al Al C Al C Al C Al Al C Al C Al C Al Al C Al C Al C Al Al C Al C Al C Al Al C Al C Al C Al N Th N Th N Th N N Th N Th N Th N N Th N Th N Th N N Th N Th N Th N N Th N Th N Th N N Th N Th N Th N", "substrate_atoms": 84, "positions_from_the_learned_potential_A": [[-0.0, 1.92, 7.23], [3.33, 5.76, 7.46], [3.33, 5.76, 9.4], [-0.0, 1.92, 10.41], [1.67, 0.96, 11.39], [1.67, 0.96, 13.3], [-0.0, 1.92, 13.64], [1.67, 0.96, 15.46], [0.0, 1.92, 15.8], [0.0, 1.92, 17.71], [1.67, 0.96, 18.7], [1.67, 2.88, 19.69], [1.67, 2.88, 21.6], [1.67, 0.96, 21.94], [3.33, 0.0, 23.76], [1.67, 0.96, 24.09], [1.69, 0.98, 26.02], [3.31, 5.76, 26.96], [-0.07, 1.87, 27.96], [0.0, 1.89, 29.86], [-1.49, 3.04, 30.39], [-1.67, 4.8, 7.23], [4.99, 2.88, 7.46], [5.0, 2.88, 9.4], [-1.67, 4.8, 10.41], [0.0, 3.84, 11.39], [-0.0, 3.85, 13.3], [-1.67, 4.81, 13.64], [-0.0, 3.85, 15.46], [-1.67, 4.81, 15.8], [-1.67, 4.81, 17.71], [-0.0, 3.85, 18.7], [-0.0, 5.77, 19.69], [-0.0, 5.77, 21.6], [-0.0, 3.85, 21.94], [1.67, 2.88, 23.76], [0.0, 3.85, 24.09], [-0.02, 3.86, 26.02], [-1.66, 2.91, 26.97], [-1.75, 4.84, 28.04], [-1.75, 4.94, 29.99], [3.12, 5.77, 30.37], [3.33, 1.92, 7.23], [-0.0, 5.76, 7.46], [0.0, 5.76, 9.4], [3.33, 1.92, 10.41], [5.0, 0.96, 11.39], [5.0, 0.96, 13.3], [3.33, 1.92, 13.64], [5.0, 0.96, 15.46], [3.33, 1.92, 15.8], [3.33, 1.92, 17.71], [5.0, 0.96, 18.7], [5.0, 2.88, 19.69], [5.0, 2.88, 21.6], [5.0, 0.96, 21.94], [6.66, 0.0, 23.76], [5.0, 0.96, 24.09], [4.99, 0.95, 25.98], [3.33, 0.02, 27.01], [3.49, 1.94, 28.0], [3.47, 1.98, 29.99], [1.7, 2.77, 29.75], [1.66, 4.8, 7.23], [1.66, 2.88, 7.46], [1.67, 2.88, 9.4], [1.67, 4.8, 10.41], [3.33, 3.84, 11.39], [3.33, 3.85, 13.3], [1.67, 4.81, 13.64], [3.33, 3.85, 15.46], [1.67, 4.81, 15.8], [1.67, 4.81, 17.71], [3.33, 3.85, 18.7], [3.33, 5.77, 19.69], [3.33, 5.77, 21.6], [3.33, 3.85, 21.94], [5.0, 2.88, 23.76], [3.33, 3.85, 24.09], [3.33, 3.84, 26.0], [1.69, 2.87, 27.05], [1.66, 4.82, 27.94], [1.55, 4.71, 29.85], [3.3, 0.04, 30.0], [0.18, 1.59, 48.77], [-2.04, 5.43, 48.18], [2.42, 5.45, 46.35], [0.17, 1.59, 45.14], [-2.03, 5.44, 43.93], [2.41, 5.44, 42.08], [0.19, 1.59, 41.49], [2.41, 5.44, 39.62], [0.19, 1.6, 39.03], [-2.03, 5.44, 37.18], [2.26, 1.71, 35.84], [-0.1, 1.56, 34.9], [-1.88, 5.27, 33.02], [2.4, 1.63, 33.46], [3.51, 3.51, 48.77], [4.62, 1.58, 48.18], [2.42, 1.6, 46.35], [3.5, 3.51, 45.14], [4.63, 1.59, 43.93], [2.41, 1.59, 42.08], [3.52, 3.52, 41.49], [2.41, 1.6, 39.62], [3.52, 3.52, 39.03], [4.63, 1.6, 37.18], [-0.94, 3.48, 36.05], [3.77, 3.78, 34.77], [4.75, 1.46, 33.17], [-0.97, 3.29, 32.28], [0.18, 5.43, 48.77], [1.29, 3.51, 48.18], [-0.91, 3.52, 46.35], [0.17, 5.43, 45.14], [1.3, 3.52, 43.93], [-0.92, 3.52, 42.08], [0.19, 5.44, 41.49], [-0.92, 3.52, 39.62], [0.19, 5.44, 39.03], [1.3, 3.52, 37.18], [2.44, 5.41, 36.03], [0.51, 4.99, 34.43], [1.35, 3.57, 32.72], [2.68, 5.52, 32.27]], "relaxed_positions_A": [[-0.0, 1.92, 7.23], [3.33, 5.76, 7.46], [3.33, 5.76, 9.4], [0.0, 1.92, 10.41], [1.67, 0.96, 11.39], [1.67, 0.96, 13.3], [0.0, 1.92, 13.64], [1.67, 0.96, 15.46], [0.0, 1.92, 15.8], [0.0, 1.92, 17.71], [1.67, 0.96, 18.7], [1.67, 2.88, 19.69], [1.67, 2.88, 21.6], [1.67, 0.96, 21.94], [3.33, 0.0, 23.76], [1.67, 0.96, 24.09], [1.69, 0.98, 26.02], [3.31, 5.76, 26.97], [-0.05, 1.87, 27.99], [0.0, 1.87, 29.89], [-1.49, 3.04, 30.42], [-1.67, 4.8, 7.23], [4.99, 2.88, 7.46], [5.0, 2.88, 9.4], [-1.67, 4.8, 10.41], [0.0, 3.84, 11.39], [0.0, 3.85, 13.3], [-1.67, 4.81, 13.64], [0.0, 3.85, 15.46], [-1.67, 4.81, 15.8], [-1.67, 4.81, 17.71], [0.0, 3.85, 18.7], [0.0, 5.77, 19.69], [0.0, 5.77, 21.6], [0.0, 3.85, 21.94], [1.67, 2.88, 23.76], [0.0, 3.85, 24.09], [-0.03, 3.85, 26.02], [-1.66, 2.9, 26.99], [-1.75, 4.84, 28.06], [-1.76, 4.94, 30.0], [3.12, 5.74, 30.39], [3.33, 1.92, 7.23], [-0.0, 5.76, 7.46], [0.0, 5.76, 9.4], [3.33, 1.92, 10.41], [5.0, 0.96, 11.39], [5.0, 0.96, 13.3], [3.33, 1.92, 13.64], [5.0, 0.96, 15.46], [3.33, 1.92, 15.8], [3.33, 1.92, 17.71], [5.0, 0.96, 18.7], [5.0, 2.88, 19.69], [5.0, 2.88, 21.6], [5.0, 0.96, 21.94], [6.66, 0.0, 23.76], [5.0, 0.96, 24.09], [4.99, 0.95, 25.99], [3.33, 0.02, 27.01], [3.46, 1.95, 28.01], [3.47, 1.98, 29.99], [1.69, 2.78, 29.87], [1.66, 4.8, 7.23], [1.66, 2.88, 7.46], [1.67, 2.88, 9.4], [1.67, 4.8, 10.41], [3.33, 3.84, 11.39], [3.33, 3.85, 13.3], [1.67, 4.81, 13.64], [3.33, 3.85, 15.46], [1.67, 4.81, 15.8], [1.67, 4.81, 17.71], [3.33, 3.85, 18.7], [3.33, 5.77, 19.69], [3.33, 5.77, 21.6], [3.33, 3.85, 21.94], [5.0, 2.88, 23.76], [3.33, 3.85, 24.09], [3.33, 3.84, 26.0], [1.69, 2.86, 27.02], [1.65, 4.8, 27.95], [1.54, 4.7, 29.85], [3.3, 0.04, 30.03], [0.24, 1.52, 48.85], [-1.97, 5.37, 48.26], [2.48, 5.38, 46.42], [0.24, 1.52, 45.21], [-1.97, 5.38, 44.01], [2.47, 5.38, 42.16], [0.25, 1.53, 41.57], [2.47, 5.38, 39.69], [0.25, 1.53, 39.1], [-1.97, 5.38, 37.25], [2.41, 1.61, 35.92], [0.09, 1.52, 34.94], [-1.91, 5.3, 33.07], [2.43, 1.58, 33.24], [3.57, 3.45, 48.85], [4.69, 1.52, 48.26], [2.48, 1.54, 46.42], [3.57, 3.45, 45.21], [4.69, 1.53, 44.01], [2.47, 1.53, 42.16], [3.58, 3.45, 41.57], [2.47, 1.53, 39.69], [3.58, 3.46, 39.1], [4.69, 1.53, 37.25], [-0.86, 3.45, 36.1], [3.69, 3.59, 34.88], [4.72, 1.47, 33.18], [-0.95, 3.32, 32.36], [0.24, 5.37, 48.85], [1.36, 3.44, 48.26], [-0.85, 3.46, 46.42], [0.24, 5.37, 45.21], [1.36, 3.45, 44.01], [-0.86, 3.45, 42.16], [0.25, 5.38, 41.57], [-0.86, 3.46, 39.69], [0.25, 5.38, 39.1], [1.36, 3.46, 37.25], [2.49, 5.37, 36.1], [0.42, 5.13, 34.66], [1.34, 3.54, 32.9], [2.63, 5.47, 32.34]], "largest_force_eV_per_A": 0.053}, "run_times": ["structure search with the learned potential PET-MAD and D3 (126 atoms): 287 s on 16 vCPUs (AMD EPYC).", "r²SCAN+rVV10 potentials and edges of a bulk crystal in our DFT code, 2 runs (7 atoms): 5 to 6 s each on 16 vCPUs (AMD EPYC).", "HSE06 band edges of a bulk crystal in our DFT code, 2 runs (7 atoms): 7 to 17 s each on 16 vCPUs (AMD EPYC).", "r²SCAN+rVV10 relaxation of a slab in our DFT code, 3 runs (42 to 126 atoms): 59 to 740 s each on 16 vCPUs (AMD EPYC).", "r²SCAN+rVV10 single point of a slab in our DFT code, 3 runs (42 to 126 atoms): 22 to 82 s each on 16 vCPUs (AMD EPYC)."]}